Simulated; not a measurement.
{"series": "On a face-centred cubic metal's (111) face with an adatom, a metal atom takes 1 tfac", "what_changes": "the metal", "about": "These values are gathered from the members' own records, and the series may have further members that aren't given here. A pair of members is compared in the methods that have both. The methods disagree on it if two put it in opposite orders, each by more than any stated margin, and it's otherwise too close to tell if one is within that margin. Signs are counted likewise. A percentage is null where the mean size is within the margin. Agreement between methods doesn't show that they're right.", "quantities": [{"quantity": "the energy to take up the last ligand from its acid, in eV", "methods_and_checks": ["A model of a step in thermal atomic layer etching. Materials and reagents are varied systematically, so this pair needn't be a known or workable etch. Each value is the energy of its equation's right side less the left, so a large positive one is a very unfavourable step. What isn't in square brackets is a gas. Each gas is the one written molecule, though some would condense or form dimers, as those of Al and Ga do strongly. Plane-wave PAW DFT, with no zero-point terms. Learned potentials proposed the structures, r²SCAN+rVV10 converged them, and any other method is a single point on those. RPBE has no dispersion term, so can put a state that dispersion binds, as it does a large adsorbed molecule, far too high. This sort of step hasn't been checked against measurements on surfaces."], "members": [{"member": "Cu", "note": "[surface] + Htfac → [Cu with 1 tfac] + 0.5 H₂. tfac is trifluoroacetylacetonate.", "r²SCAN+rVV10": -1.23, "rev-vdW-DF2": -0.83, "RPBE": -0.02}, {"member": "Ni", "note": "[surface] + Htfac → [Ni with 1 tfac] + 0.5 H₂. A ligand's carbon atoms bond to the terrace. tfac is trifluoroacetylacetonate.", "r²SCAN+rVV10": -2.11, "rev-vdW-DF2": -1.36, "RPBE": 0.43}], "agreement": {"margin": 0.03, "rev-vdW-DF2 against r²SCAN+rVV10": {"on_each_member's_sign": {"agree": 2, "disagree": 0}, "on_each_pair's_order": {"agree": 1, "disagree": 0}, "mean_difference": 0.575, "mean_absolute_difference_as_percent_of_the_mean_size": 34.4, "mean_absolute_difference_in_changes_between_members_as_percent_of_their_mean_size": 39.8}, "RPBE against r²SCAN+rVV10": {"on_each_member's_sign": {"agree": 0, "disagree": 1, "too_close_to_tell": 1}, "on_each_pair's_order": {"agree": 0, "disagree": 1}, "mean_difference": 1.88, "mean_absolute_difference_as_percent_of_the_mean_size": 112.3, "mean_absolute_difference_in_changes_between_members_as_percent_of_their_mean_size": 151.1}}}, {"quantity": "the energy for the atom to leave with its ligands, in eV", "methods_and_checks": ["A model of a step in thermal atomic layer etching. Materials and reagents are varied systematically, so this pair needn't be a known or workable etch. Each value is the energy of its equation's right side less the left, so a large positive one is a very unfavourable step. What isn't in square brackets is a gas. Each gas is the one written molecule, though some would condense or form dimers, as those of Al and Ga do strongly. Plane-wave PAW DFT, with no zero-point terms. Learned potentials proposed the structures, r²SCAN+rVV10 converged them, and any other method is a single point on those. RPBE has no dispersion term, so can put a state that dispersion binds, as it does a large adsorbed molecule, far too high. This sort of step hasn't been checked against measurements on surfaces."], "members": [{"member": "Cu", "note": "[Cu with 1 tfac] → [flat surface] + Cu(tfac).", "r²SCAN+rVV10": 2.73, "rev-vdW-DF2": 2.19, "RPBE": 1.18}, {"member": "Ni", "note": "[Ni with 1 tfac] → [flat surface] + Ni(tfac). A ligand's carbon atoms bond to the terrace.", "r²SCAN+rVV10": 3.31, "rev-vdW-DF2": 2.7, "RPBE": 0.66}], "agreement": {"margin": 0.03, "all methods but RPBE": {"on_each_member's_sign": {"agree": 2, "disagree": 0}, "on_each_pair's_order": {"agree": 1, "disagree": 0}}, "all methods": {"on_each_member's_sign": {"agree": 2, "disagree": 0}, "on_each_pair's_order": {"agree": 0, "disagree": 1}}, "rev-vdW-DF2 against r²SCAN+rVV10": {"on_each_member's_sign": {"agree": 2, "disagree": 0}, "on_each_pair's_order": {"agree": 1, "disagree": 0}, "mean_difference": -0.575, "mean_absolute_difference_as_percent_of_the_mean_size": 19.0, "mean_absolute_difference_in_changes_between_members_as_percent_of_their_mean_size": 12.1}, "RPBE against r²SCAN+rVV10": {"on_each_member's_sign": {"agree": 2, "disagree": 0}, "on_each_pair's_order": {"agree": 0, "disagree": 1}, "mean_difference": -2.1, "mean_absolute_difference_as_percent_of_the_mean_size": 69.5, "mean_absolute_difference_in_changes_between_members_as_percent_of_their_mean_size": 189.7}}}, {"quantity": "the energy of the whole removal from this site, in eV", "methods_and_checks": ["A model of a step in thermal atomic layer etching. Materials and reagents are varied systematically, so this pair needn't be a known or workable etch. Each value is the energy of its equation's right side less the left, so a large positive one is a very unfavourable step. What isn't in square brackets is a gas. Each gas is the one written molecule, though some would condense or form dimers, as those of Al and Ga do strongly. Plane-wave PAW DFT, with no zero-point terms. Learned potentials proposed the structures, r²SCAN+rVV10 converged them, and any other method is a single point on those. RPBE has no dispersion term, so can put a state that dispersion binds, as it does a large adsorbed molecule, far too high. This sort of step hasn't been checked against measurements on surfaces."], "members": [{"member": "Cu", "note": "[surface] + Htfac → [flat surface] + Cu(tfac) + 0.5 H₂.", "r²SCAN+rVV10": 1.5, "rev-vdW-DF2": 1.36, "RPBE": 1.16}, {"member": "Ni", "note": "[surface] + Htfac → [flat surface] + Ni(tfac) + 0.5 H₂.", "r²SCAN+rVV10": 1.2, "rev-vdW-DF2": 1.34, "RPBE": 1.09}], "agreement": {"margin": 0.03, "all methods but RPBE": {"on_each_member's_sign": {"agree": 2, "disagree": 0}, "on_each_pair's_order": {"agree": 0, "disagree": 0, "too_close_to_tell": 1}}, "all methods": {"on_each_member's_sign": {"agree": 2, "disagree": 0}, "on_each_pair's_order": {"agree": 0, "disagree": 0, "too_close_to_tell": 1}}, "rev-vdW-DF2 against r²SCAN+rVV10": {"on_each_member's_sign": {"agree": 2, "disagree": 0}, "on_each_pair's_order": {"agree": 0, "disagree": 0, "too_close_to_tell": 1}, "mean_difference": 0.0, "mean_absolute_difference_as_percent_of_the_mean_size": 10.4, "mean_absolute_difference_in_changes_between_members_as_percent_of_their_mean_size": 93.3}, "RPBE against r²SCAN+rVV10": {"on_each_member's_sign": {"agree": 2, "disagree": 0}, "on_each_pair's_order": {"agree": 1, "disagree": 0}, "mean_difference": -0.225, "mean_absolute_difference_as_percent_of_the_mean_size": 16.7, "mean_absolute_difference_in_changes_between_members_as_percent_of_their_mean_size": 76.7}}}, {"quantity": "the energy of the whole removal from the bulk crystal, in eV", "methods_and_checks": ["A model of a step in thermal atomic layer etching. Materials and reagents are varied systematically, so this pair needn't be a known or workable etch. Each value is the energy of its equation's right side less the left, so a large positive one is a very unfavourable step. What isn't in square brackets is a gas. Each gas is the one written molecule, though some would condense or form dimers, as those of Al and Ga do strongly. Plane-wave PAW DFT, with no zero-point terms. Learned potentials proposed the structures, r²SCAN+rVV10 converged them, and any other method is a single point on those. RPBE has no dispersion term, so can put a state that dispersion binds, as it does a large adsorbed molecule, far too high. This sort of step hasn't been checked against measurements on surfaces."], "members": [{"member": "Cu", "note": "[Cu's share of the crystal] + Htfac → Cu(tfac) + 0.5 H₂.", "r²SCAN+rVV10": 2.47, "rev-vdW-DF2": 2.18, "RPBE": 1.88}, {"member": "Ni", "note": "[Ni's share of the crystal] + Htfac → Ni(tfac) + 0.5 H₂.", "r²SCAN+rVV10": 2.5, "rev-vdW-DF2": 2.48, "RPBE": 2.09}], "agreement": {"margin": 0.03, "all methods but RPBE": {"on_each_member's_sign": {"agree": 2, "disagree": 0}, "on_each_pair's_order": {"agree": 0, "disagree": 0, "too_close_to_tell": 1}}, "all methods": {"on_each_member's_sign": {"agree": 2, "disagree": 0}, "on_each_pair's_order": {"agree": 0, "disagree": 0, "too_close_to_tell": 1}}, "rev-vdW-DF2 against r²SCAN+rVV10": {"on_each_member's_sign": {"agree": 2, "disagree": 0}, "on_each_pair's_order": {"agree": 0, "disagree": 0, "too_close_to_tell": 1}, "mean_difference": -0.155, "mean_absolute_difference_as_percent_of_the_mean_size": 6.2, "mean_absolute_difference_in_changes_between_members_as_percent_of_their_mean_size": null}, "RPBE against r²SCAN+rVV10": {"on_each_member's_sign": {"agree": 2, "disagree": 0}, "on_each_pair's_order": {"agree": 0, "disagree": 0, "too_close_to_tell": 1}, "mean_difference": -0.5, "mean_absolute_difference_as_percent_of_the_mean_size": 20.1, "mean_absolute_difference_in_changes_between_members_as_percent_of_their_mean_size": null}}}]}